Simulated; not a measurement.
{"title": "H dissolved in Ta₂AlC, between its sites and at its vacancies", "series": ["H in conducting carbides, at vacancies", "H in conducting carbides, between the sites", "Light impurities in Ta₂AlC, at Al vacancies", "Light impurities in Ta₂AlC, at C vacancies", "Light impurities in Ta₂AlC, at Ta vacancies", "Light impurities in Ta₂AlC, between the sites"], "method": "Plane-wave PAW DFT in VASP 6.6.1, in a neutral periodic cell of the ideal crystal, of fixed size, with no spin–orbit coupling. The supercells have no spin, though PBEsol tested the guest's main structures for a moment. The learned potentials PET-OMat-S 1.0 and PET-MAD-S 1.6 proposed structures and shaped the optimiser's steps, and give none of the values. r²SCAN relaxed them with quicker settings: a coarse 2×2×2 k-mesh, a smearing of 0.2 eV, a cutoff of 400 eV, and softer PAW datasets, some with fewer semicore shells. Those also gave the guest's force constants, by central differences with the host held still. Its final energies are single points at 500 eV, with the recommended or harder datasets, on a 5×5×4 mesh in the coarse mesh's density (Harris's energy), extrapolated from a smearing of 0.1 eV to none. For those each structure was given any symmetry that it had within 0.1 Å, and stretched to those datasets' lattice, which was relaxed at 800 eV. r²SCAN+rVV10, PBEsol and RPBE gave single points at those structures on the coarse mesh, stretched to each one's own lattice (for r²SCAN+rVV10 only to first order, by the pressure), and take r²SCAN's correction for the mesh and its force constants. Each relaxed its own gases and elements.", "search": "Each potential relaxed the guest from starts all over the crystal and within 2.8 Å of each vacancy, and shook the lowest forms. Forms with a neighbour of another element in the vacancy, and the guest at that neighbour's site, were also sought. r²SCAN screened the unlike low ones by single points, and relaxed the likeliest. A lower form can be missed, and the guest meets no other defect or guest. Twenty random cases were searched again, harder and from another seed but with the same potentials. They gave no lower interstitial, and one trap that was 0.04 eV lower. ", "definitions": "A solution energy is that of putting one guest atom in the crystal, in the lowest form found, and is positive where that costs energy. It's static unless it has the zero-point energies, of the guest and the gas alone. At a vacancy the guest may take the empty site or lie beside it, and the removed atom joins its own pure element (face-centred cubic Al; diamond; body-centred cubic Ta), so those energies are lower in a crystal that is poor in that element, and the sites are not for one equilibrium. A binding energy is that gained when an interstitial guest meets a vacancy that is already there. A solubility is the guests per host atom in equilibrium with 1 bar of each named gas, for an ideal gas and guests that don't meet. Above about −2 it only says how far the guest's activity must fall for the solution to be dilute, and any compound that the guest forms with the host would cap it. Values at a temperature count the guest's own harmonic vibrations and its equivalent places, but not the host's vibrations, expansion, melting or changes of phase, which can be worth a decade or two. A relaxation volume is the defect's swelling of the crystal at a fixed shape: the rise in the cell's pressure times its volume, over the bulk modulus for an even scaling of the perfect crystal. A free crystal's can differ much where the crystal is anisotropic or its atoms shift under pressure, and a small one even in sign. The strain energy is roughly what the even swelling would release, and hasn't been taken off.", "known_errors": "We found no sound measurement for this sort of guest and host, so these values are unchecked. In tests, a still finer mesh moved solution and binding energies by up to 0.07 eV (6%) in eight cases, harder datasets at 600 eV by up to 0.04 eV (1%) in six, and a self-consistent density moved five solution energies by up to 0.03 eV (1%). Seventeen metals' vacancies were within 3% of a second program's. The fine mesh's own correction can be 0.6 eV (20 to 60%), so the other methods, which borrow it, aren't wholly independent. The cell's size wasn't tested. Relaxation volumes come from the coarse mesh, and were up to 12% off for five interstitials, and probably about 20% for copper's vacancy, though one doubtful test gave 50%.", "host": {"name": "Ta₂AlC", "structure": "layered MAX phase", "space_group": "P6_3/mmc (194)", "r²SCAN lattice constants, Å": [3.078, 3.078, 13.936], "r²SCAN bulk modulus, under a uniform stretch with no relaxation, GPa": 236, "supercell": "128 sites, about 12 Å or more from their images", "formation energy, eV per atom": {"r²SCAN": -0.61, "r²SCAN+rVV10": -0.61, "PBEsol": -0.58, "RPBE": -0.56}, "r²SCAN mean Bader charges, e": {"Ta": 0.97, "Al": -0.05, "C": -1.9}}, "forms": {"as an interstitial": {"solution energy, eV": {"from H₂ gas": {"static": {"r²SCAN": 0.39, "r²SCAN+rVV10": 0.34, "PBEsol": 0.18, "RPBE": 0.54}, "with zero-point energies": {"r²SCAN": 0.4, "r²SCAN+rVV10": 0.36, "PBEsol": 0.22, "RPBE": 0.57}}}, "agreement": "r²SCAN, r²SCAN+rVV10, PBEsol and RPBE put the static solution energy from H₂ gas from 0.18 to 0.54 eV, a spread of 92% of r²SCAN's value.", "log₁₀ of the solubility in this form": {"under H₂": {"100 °C": {"r²SCAN": -8.5, "r²SCAN+rVV10": -7.8, "PBEsol": -5.9, "RPBE": -10.6}, "400 °C": {"r²SCAN": -6.3, "r²SCAN+rVV10": -5.9, "PBEsol": -4.9, "RPBE": -7.5}, "800 °C": {"r²SCAN": -5.2, "r²SCAN+rVV10": -5.0, "PBEsol": -4.3, "RPBE": -5.9}}}, "r²SCAN's lowest form": {"form": "The guest lies 1.78 Å from the nearest site, which is one of Al.", "guest's nearest atoms' distances, Å": {"Al": [2.01, 2.01, 2.01], "Ta": [2.17, 2.17]}, "guest's Bader charge, e": -0.86, "guest's Bader volume, Å³": 7.1, "quanta of the guest's vibrations, meV": [92, 108, 108], "relaxation volume, Å³": -0.1, "strain energy of the fixed cell, eV": 0.0, "atoms around the guest (x y z from it, Å)": "Al 0.00 2.01 0.00; Al -1.74 -1.01 0.00; Al 1.74 -1.01 0.00; Ta 0.00 0.00 -2.17; Ta 0.00 0.00 2.17; Al -3.07 1.77 0.00; Al 3.07 1.77 0.00; Al 0.00 -3.55 0.00"}, "other low forms": [{"static energy over that form, eV": {"r²SCAN": 0.01, "r²SCAN+rVV10": 0.0, "PBEsol": -0.05, "RPBE": -0.01}, "in r²SCAN": {"form": "The guest lies 2.09 Å from the nearest site, which is one of Ta.", "guest's nearest atoms' distances, Å": {"Ta": [2.07, 2.07, 2.07], "Al": [2.21, 2.21, 2.21], "C": [2.39]}, "guest's Bader charge, e": -0.7, "guest's Bader volume, Å³": 5.4, "quanta of the guest's vibrations, meV": [96, 96, 138], "relaxation volume, Å³": -0.2, "strain energy of the fixed cell, eV": 0.0, "atoms around the guest (x y z from it, Å)": "Ta -1.53 0.88 -1.08; Ta 1.53 0.88 -1.08; Ta 0.00 -1.77 -1.08; Al 0.00 1.88 1.16; Al -1.63 -0.94 1.16; Al 1.63 -0.94 1.16; C 0.00 0.00 -2.39; Ta 0.00 3.55 -1.10"}}]}, "at the Al vacancy": {"lone vacancy's formation energy, eV": {"r²SCAN": 2.89, "r²SCAN+rVV10": 2.98, "PBEsol": 3.0, "RPBE": 2.71}, "solution energy, with the making of the vacancy, eV": {"from H₂ gas": {"static": {"r²SCAN": 2.04, "r²SCAN+rVV10": 2.09, "PBEsol": 2.03, "RPBE": 2.06}, "with zero-point energies": {"r²SCAN": 2.11, "r²SCAN+rVV10": 2.16, "PBEsol": 2.11, "RPBE": 2.13}}}, "binding energy, eV": {"static": {"r²SCAN": 1.23, "r²SCAN+rVV10": 1.23, "PBEsol": 1.16, "RPBE": 1.2}, "with zero-point energies": {"r²SCAN": 1.18, "r²SCAN+rVV10": 1.18, "PBEsol": 1.11, "RPBE": 1.15}}, "agreement": "r²SCAN, r²SCAN+rVV10, PBEsol and RPBE put the static binding energy from 1.16 to 1.23 eV, a spread of 6% of r²SCAN's value.", "log₁₀ of the vacancies per host atom that would trap half of the guests": {"100 °C": {"r²SCAN": -16.4, "r²SCAN+rVV10": -16.4, "PBEsol": -15.6, "RPBE": -15.9}, "400 °C": {"r²SCAN": -9.2, "r²SCAN+rVV10": -9.2, "PBEsol": -8.7, "RPBE": -8.9}, "800 °C": {"r²SCAN": -5.8, "r²SCAN+rVV10": -5.8, "PBEsol": -5.5, "RPBE": -5.7}}, "in r²SCAN": {"form": "The guest lies 1.3 Å from the nearest site, which is one of Al. Site with no atom of its own within 0.7 Å: Al (1.3 Å from the guest).", "guest's nearest atoms' distances, Å": {"Ta": [2.01, 2.01, 2.01]}, "guest's Bader charge, e": -0.57, "guest's Bader volume, Å³": 6.6, "quanta of the guest's vibrations, meV": [130, 145, 145], "relaxation volume, Å³": -1.8, "strain energy of the fixed cell, eV": 0.0, "atoms around the guest (x y z from it, Å)": "Ta 0.00 -1.79 -0.91; Ta 1.55 0.89 -0.91; Ta -1.55 0.89 -0.91; C 1.54 -0.89 -2.17; C -1.54 -0.89 -2.17; C 0.00 1.78 -2.17; Al 1.53 2.61 1.30; Al -1.49 -2.62 1.30; Al -1.53 2.61 1.30; Al -3.02 0.02 1.30; Al 1.49 -2.62 1.30; Al 3.02 0.02 1.30; Ta 0.00 0.00 -3.44"}}, "at the C vacancy": {"lone vacancy's formation energy, eV": {"r²SCAN": 2.2, "r²SCAN+rVV10": 2.21, "PBEsol": 2.27, "RPBE": 2.05}, "solution energy, with the making of the vacancy, eV": {"from H₂ gas": {"static": {"r²SCAN": 1.64, "r²SCAN+rVV10": 1.6, "PBEsol": 1.48, "RPBE": 1.7}, "with zero-point energies": {"r²SCAN": 1.64, "r²SCAN+rVV10": 1.6, "PBEsol": 1.48, "RPBE": 1.7}}}, "binding energy, eV": {"static": {"r²SCAN": 0.94, "r²SCAN+rVV10": 0.95, "PBEsol": 0.97, "RPBE": 0.9}, "with zero-point energies": {"r²SCAN": 0.96, "r²SCAN+rVV10": 0.97, "PBEsol": 1.0, "RPBE": 0.93}}, "agreement": "r²SCAN, r²SCAN+rVV10, PBEsol and RPBE put the static binding energy from 0.90 to 0.97 eV, a spread of 7% of r²SCAN's value.", "log₁₀ of the vacancies per host atom that would trap half of the guests": {"100 °C": {"r²SCAN": -13.3, "r²SCAN+rVV10": -13.3, "PBEsol": -13.8, "RPBE": -12.7}, "400 °C": {"r²SCAN": -7.5, "r²SCAN+rVV10": -7.5, "PBEsol": -7.8, "RPBE": -7.2}, "800 °C": {"r²SCAN": -4.8, "r²SCAN+rVV10": -4.8, "PBEsol": -5.0, "RPBE": -4.6}}, "in r²SCAN": {"form": "The guest is on a site of C, 0.0 Å from its centre.", "guest's nearest atoms' distances, Å": {"Ta": [2.17, 2.17, 2.17, 2.17, 2.17, 2.17]}, "guest's Bader charge, e": -0.67, "guest's Bader volume, Å³": 4.7, "quanta of the guest's vibrations, meV": [85, 90, 90], "relaxation volume, Å³": -3.7, "strain energy of the fixed cell, eV": 0.01, "atoms around the guest (x y z from it, Å)": "Ta 0.00 1.76 1.26; Ta -1.53 -0.88 1.26; Ta 1.53 -0.88 1.26; Ta -1.53 0.88 -1.26; Ta 1.53 0.88 -1.26; Ta 0.00 -1.76 -1.26; C 1.54 2.67 0.00; C -1.54 -2.67 0.00; C -1.54 2.67 0.00; C -3.08 0.00 0.00; C 1.54 -2.67 0.00; C 3.08 0.00 0.00"}}, "at the Ta vacancy": {"lone vacancy's formation energy, eV": {"r²SCAN": 3.3, "r²SCAN+rVV10": 3.43, "PBEsol": 3.63, "RPBE": 3.09}, "solution energy, with the making of the vacancy, eV": {"from H₂ gas": {"static": {"r²SCAN": 3.26, "r²SCAN+rVV10": 3.35, "PBEsol": 3.48, "RPBE": 3.24}, "with zero-point energies": {"r²SCAN": 3.34, "r²SCAN+rVV10": 3.44, "PBEsol": 3.57, "RPBE": 3.33}}}, "binding energy, eV": {"static": {"r²SCAN": 0.43, "r²SCAN+rVV10": 0.42, "PBEsol": 0.34, "RPBE": 0.39}, "with zero-point energies": {"r²SCAN": 0.36, "r²SCAN+rVV10": 0.35, "PBEsol": 0.28, "RPBE": 0.33}}, "agreement": "r²SCAN, r²SCAN+rVV10, PBEsol and RPBE put the static binding energy from 0.34 to 0.43 eV, a spread of 21% of r²SCAN's value.", "log₁₀ of the vacancies per host atom that would trap half of the guests": {"100 °C": {"r²SCAN": -5.6, "r²SCAN+rVV10": -5.4, "PBEsol": -4.4, "RPBE": -5.0}, "400 °C": {"r²SCAN": -3.3, "r²SCAN+rVV10": -3.2, "PBEsol": -2.6, "RPBE": -3.0}, "800 °C": {"r²SCAN": -2.1, "r²SCAN+rVV10": -2.1, "PBEsol": -1.8, "RPBE": -2.0}}, "in r²SCAN": {"form": "The guest lies 1.63 Å from the nearest site, which is one of Al. Site with no atom of its own within 0.7 Å: Ta (1.7 Å from the guest).", "guest's nearest atoms' distances, Å": {"Al": [1.72], "Ta": [1.96, 1.96]}, "guest's Bader charge, e": -0.79, "guest's Bader volume, Å³": 7.1, "quanta of the guest's vibrations, meV": [119, 154, 174], "relaxation volume, Å³": -1.7, "strain energy of the fixed cell, eV": 0.0, "atoms around the guest (x y z from it, Å)": "Al 0.00 0.14 1.72; Ta 1.55 1.03 -0.63; Ta -1.55 1.03 -0.63; C 1.56 -0.69 -1.86; C -1.56 -0.69 -1.86; C 0.00 1.95 -1.87; Ta 0.00 0.16 -3.09; Al -1.47 -2.45 1.58; Al 1.47 -2.45 1.58; Al -3.05 0.15 1.61; Al 3.05 0.15 1.61; Ta -3.04 -1.58 -0.63; Ta 3.04 -1.58 -0.63"}}}, "run_times": ["a perfect crystal, relaxed in r²SCAN in VASP, 5 runs (1 to 8 atoms): 50 to 784 s each on 32 vCPUs (AMD EPYC, Intel Xeon).", "a perfect crystal, relaxed in PBEsol in VASP, 4 runs (1 to 8 atoms): 27 to 332 s each on 32 vCPUs (AMD EPYC, Intel Xeon).", "a perfect crystal, relaxed in RPBE in VASP, 4 runs (1 to 8 atoms): 27 to 496 s each on 32 vCPUs (AMD EPYC, Intel Xeon).", "a perfect crystal, relaxed in r²SCAN+rVV10 in VASP, 4 runs (1 to 8 atoms): 52 to 766 s each on 32 vCPUs (AMD EPYC, Intel Xeon).", "a reference gas, relaxed in r²SCAN in VASP, with its vibrations (2 atoms): 197 s on 16 vCPUs (AMD EPYC).", "a reference gas, relaxed in PBEsol in VASP, with its vibrations (2 atoms): 195 s on 16 vCPUs (AMD EPYC).", "a reference gas, relaxed in RPBE in VASP, with its vibrations (2 atoms): 90 s on 16 vCPUs (AMD EPYC).", "a reference gas, relaxed in r²SCAN+rVV10 in VASP, with its vibrations (2 atoms): 550 s on 16 vCPUs (AMD EPYC).", "single points in r²SCAN and r²SCAN+rVV10 in VASP, with Bader charges by critic2, and r²SCAN's levels on the fine mesh, 12 runs (127 to 129 atoms): 3,108 to 6,585 s each on 32 vCPUs (AMD EPYC, Intel Xeon).", "a PBEsol single point in VASP, on the coarse mesh, 12 runs (127 to 129 atoms): 568 to 1,066 s each on 16 vCPUs (AMD EPYC, Intel Xeon).", "a RPBE single point in VASP, on the coarse mesh, 12 runs (127 to 129 atoms): 831 to 1,456 s each on 16 vCPUs (AMD EPYC, Intel Xeon).", "a search for forms and paths with the learned potential PET-OMat-S 1.0, which only proposes structures (129 atoms): 796 s on 8 vCPUs (AMD EPYC).", "a search for forms and paths with the learned potential PET-MAD-S 1.6, which only proposes structures (129 atoms): 778 s on 8 vCPUs (AMD EPYC).", "the choice of the next runs, with any further paths from the learned potential PET-OMat-S 1.0, 4 runs: 1 to 3 s each on 4 vCPUs (AMD EPYC, Intel Xeon).", "a r²SCAN single point in VASP, to screen a proposed structure, 26 runs (127 to 129 atoms): 529 to 2,196 s each on 16 vCPUs (AMD EPYC, Intel Xeon).", "a r²SCAN relaxation in VASP, with the guest's force constants, 10 runs (128 to 129 atoms): 1,810 to 4,172 s each on 32 vCPUs (AMD EPYC, Intel Xeon).", "a r²SCAN search for a saddle in VASP, with the guest's force constants and a descent to its ends, 3 runs (129 atoms): 3,966 to 6,687 s each on 32 vCPUs (AMD EPYC, Intel Xeon).", "PBEsol single points in VASP, with and without spin, 5 runs (128 to 129 atoms): 1,425 to 2,096 s each on 16 vCPUs (AMD EPYC, Intel Xeon).", "a search for single sites' forms with the learned potential PET-MAD-S 1.6, which only proposes structures, 3 runs (127 atoms): 188 to 344 s each on 4 vCPUs (AMD EPYC, Intel Xeon).", "a search for single sites' forms with the learned potential PET-OMat-S 1.0, which only proposes structures, 6 runs (127 atoms): 18 to 337 s each on 4 vCPUs (AMD EPYC, Intel Xeon).", "a r²SCAN relaxation in VASP, 3 runs (127 atoms): 997 to 1,437 s each on 32 vCPUs (AMD EPYC, Intel Xeon).", "a search for the guest's forms at a vacancy with the learned potential PET-OMat-S 1.0, which only proposes structures, 6 runs (128 atoms): 86 to 249 s each on 8 vCPUs (AMD EPYC, Intel Xeon).", "a search for the guest's forms at a vacancy with the learned potential PET-MAD-S 1.6, which only proposes structures, 3 runs (128 atoms): 160 to 211 s each on 8 vCPUs (AMD EPYC)."]}